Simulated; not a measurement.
{"formula": "CaY2F8", "space_group": "C2/m", "property": "elastic stiffness", "method": {"name": "r²SCAN, from the stresses under strains of about 1% with the atoms relaxed, at 0 K", "program": "dft", "known_error": "In our tests of r²SCAN on semiconductors and insulators without moments, the bulk modulus was typically 6% from the measured one (167 crystals), and the shear modulus 4%, mostly too high (57)."}, "notes": ["The constants are the independent ones, in Voigt's notation, with x along a and y in the plane of a and b.", "The remaining notes are on the crystal's structure and ground state.", "The gap of a halide in r²SCAN is typically 25 to 35% too narrow, by our tests."], "values": {"bulk_modulus_GPa": null, "shear_modulus_GPa": null, "young_modulus_GPa": null, "poisson_ratio": null, "elastically_stable": false, "elastic_constants_GPa": {"C11": 196, "C12": 49.8, "C13": 41.2, "C22": 204, "C23": 57.0, "C33": 148, "C44": 10.4, "C55": 36.4, "C66": -12.4, "C15": -1.2, "C25": -1.0, "C35": -12.4, "C46": -6.3}, "density_g_per_cm3": 4.42}, "structure": {"cell": {"a": 6.805, "b": 10.029, "c": 4.189, "beta": 103.78}, "sites": [["Ca", "2a", 0, 0, 0], ["Y", "4h", 0, 0.3195, 0.5], ["F", "4g", 0, 0.2354, 0], ["F", "4i", 0.3676, 0, 0.1954], ["F", "8j", 0.1918, 0.1327, 0.5813]], "relaxed_in": "r²SCAN", "starting_structure": "a guess, made by putting other elements into another crystal's structure, and relaxing or resizing it with learned potentials"}, "ground_state": {"method": "r²SCAN", "program": "dft", "energy_above_hull_meV_per_atom": 64, "magnetic_order": "none"}, "notes_on_the_results": {"notes": ["The crystal is mechanically unstable, and has no moduli: a strain in the proportions ε₄ = 0.3, ε₆ = 1 lowers its energy."]}, "run_times": {"this_property": ["r²SCAN relaxation in a fixed cell for the elastic constants, 9 runs (11 atoms, 144 k-points): from 4 s to 12 s (both of those: 4 steps) on 16 vCPUs, summing to 67 s."]}}